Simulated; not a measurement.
{"formula": "SrAu9Al3", "space_group": "C2/m", "property": "plasma frequency and Fermi velocity", "method": {"name": "r²SCAN", "program": "The DFT code and BoltzTraP2 26.3.1", "known_error": "In our tests on 28 metals, its plasma frequencies missed the measured ones by 13% in the median and were mostly too high, most of all in the magnets Fe and FeSn, at 1.7 and 2.6 times the measured."}, "notes": ["BoltzTraP2 interpolated the bands from 1845 irreducible k-points. The sums over the Fermi surface are at 300 K, without spin–orbit coupling. The plasma frequency is Drude's, unscreened. All electrons are taken to have one mean free path λ, which isn't calculated. Correlations that make electrons heavier are left out."], "values": {"plasma_frequency_eV": 4.87, "rms_fermi_velocity_1e5_m_per_s": 7.52, "resistivity_times_mean_free_path_1e-16_ohm_m2": 16.7, "lowest_plasma_frequency_eV": 4.53, "highest_plasma_frequency_eV": 5.05, "resistivity_times_mean_free_path_along_best_axis_1e-16_ohm_m2": 15.6, "resistivity_times_mean_free_path_along_worst_axis_1e-16_ohm_m2": 18.4}, "structure": {"cell": {"a": 5.441, "b": 13.643, "c": 6.754, "beta": 108.21}, "sites": [["Sr", "2a", 0, 0, 0], ["Au", "2c", 0, 0, 0.5], ["Au", "8j", 0.0754, 0.3889, 0.2196], ["Au", "8j", 0.1277, 0.177, 0.327], ["Al", "2d", 0, 0.5, 0.5], ["Al", "4e", 0.25, 0.25, 0]], "relaxed_in": "r²SCAN", "starting_structure": "a guess, made by putting other elements into another crystal's structure, and relaxing or resizing it with learned potentials"}, "ground_state": {"method": "r²SCAN", "program": "dft", "energy_above_hull_meV_per_atom": 7, "magnetic_order": "none"}, "notes_on_the_results": {"notes": ["The plasma frequency is 5.05 eV at 9° from c, 5.02 along b and 4.53 at 9° from the normal to the bc plane, with a root mean square of 4.87. On their own k-mesh, these sums have 0.29 states per eV and atom at the Fermi level.", "The resistivity times λ is 15.6 × 10⁻¹⁶ Ω m² along b, 16.3 at 14° from c and 18.4 at 14° from the normal to the bc plane, with a harmonic mean of 16.7."]}, "run_times": {"this_property": ["r²SCAN single point with band energies, 9 runs (13 atoms, 240 k-points): from 18 s (bands at 114 k-points) to 42 s (bands at 745 k-points) on 16 vCPUs (AMD EPYC), summing to 4.0 min.", "BoltzTraP2, band interpolation and Boltzmann transport, 4 runs (13 atoms, 6 bands): from 13 s (114 irreducible k-points) to 37 s (1,845 irreducible k-points) on 4 vCPUs (AMD EPYC), summing to 79 s.", "Together these used 70 vCPU-minutes."]}}